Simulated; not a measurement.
{"material": "P4₂/nmc ZrO₂(101) on R-3m NaRhO₂(0001)", "family": "junctions of semiconductors and insulators", "design": {"substrate": "NaRhO2", "film": "ZrO2 P4_2/nmc", "fit": 1}, "method": "One abrupt interface between two stoichiometric slabs in vacuum, at 0 K, with the film strained to the substrate. Indices are on the axes of each space group's standard setting. Each crystal was relaxed beforehand in r²SCAN+rVV10 in VASP. The learned potential PET-MAD ranked its faces and endings, and with D3 chose the arrangement, and but for magnetic metals and some other magnets set the film's thinning and inner displacements and each slab's far face, which DFT holds as they are. r²SCAN+rVV10 in our DFT code (PAW, 480 eV, dipole correction) relaxed up to 6 Å on each side of the interface, and the same atoms of each slab alone, for up to three pairs of endings. The values are those of the pair with the highest work of separation less the cost of its two cuts, which is the potential's less what the bare slabs gain in DFT. Band edges are those of the unstrained bulk crystals in HSE06, plus any spin–orbit shift from r²SCAN in VASP, lined up by the atoms' potentials in each slab's middle, and followed to the interface along any field there.", "check_against_measurements": {"summary": "The valence offsets were compared with published measurements on 103 pairs, whatever face was measured, and the conduction offsets on 40, many of them derived from measured gaps. They were 0.91 and 0.93 eV off (root mean square). Half of the valence offsets were within 0.38 eV, but 19 missed by over 1 eV, and the worst by 3.9 eV. Sorted afterwards, those with a face that is said to be made neutral by a partly filled plane, or with a warning of a field, did no better than predicting no change, and those with a gap of over 6 eV were about 1.2 eV off. The work and the dipole are unchecked. About a fifth of the library was added after this comparison: most of its magnets, ordered alloys and semimetals, every crystal of over 24 atoms, and those with Pr, Nd or a noble gas.", "properties": {"valence offset": {"bar": "missed, with a mean error in a change of 0.92 eV, against a bar of 0.35 and 1.76 for predicting no change", "least_change_taken_as_resolved": "0.95 eV"}, "conduction offset": {"bar": "missed, with a mean error in a change of 0.70 eV, against a bar of 0.35 and 1.42 for predicting no change", "least_change_taken_as_resolved": "0.95 eV"}}}, "known_limit": "Our DFT code often warns that a k-mesh, which is shifted off Γ, lacks the crystal's symmetry. For 107 bulk crystals with that warning, the HSE06 gaps were within 0.1 eV of VASP's. Its effect on the slabs is untested.", "warnings": ["Nothing tests how far the two crystals would react in time, or whether this interface could be grown. Other faces, endings or oxygen contents can give very different values."], "caution": "Some of these results are doubtful; see the notes after them.", "substrate": {"formula": "NaRhO2", "space_group": "R-3m", "lattice_lengths_A": [3.111, 3.111, 15.156], "face": "(0001)", "cells_in_the_ending": 2, "outer_planes_before_relaxing": "Na, O₂ at 1.5 Å, Rh₂ at 2.5 Å", "on_the_relaxed_bare_face": "each element's outermost atom lies at a depth of 0.0 Å for Na, 1.3 Å for O and 2.3 Å for Rh", "hse06_gap_eV": 3.25, "r2scan_rvv10_gap_without_spin_orbit_coupling_eV": 1.73, "spin_orbit_coupling_included": true, "bare_ionisation_energy_eV": 3.02, "bare_electron_affinity_eV": -0.23}, "film": {"formula": "ZrO2", "space_group": "P4_2/nmc", "lattice_lengths_A": [3.596, 3.596, 5.201], "face": "(101)", "cells_in_the_ending": 1, "outer_planes_before_relaxing": "O₂, Zr₂ at 0.9 Å, O₂ at 1.6 Å, O₂ at 3.1 Å", "on_the_relaxed_bare_face": "each element's outermost atom lies at a depth of 0.0 Å for O and 0.9 Å for Zr", "note": "The lattice lengths are the unstrained crystal's, and the bare levels the strained film's.", "hse06_gap_eV": 5.69, "r2scan_rvv10_gap_without_spin_orbit_coupling_eV": 4.58, "spin_orbit_coupling_included": true, "bare_ionisation_energy_eV": 8.33, "bare_electron_affinity_eV": 2.63}, "fit": "3 cells of ZrO₂(101) on 8 of NaRhO₂(0001), with [10-1] along [1-210], in 67.0 Å² and 254 atoms; the film is strained by −0.1% and −1.6% in the plane and +1.5% along its normal", "values": {"valence_offset_eV": -4.26, "conduction_offset_eV": -1.81, "work_of_separation_J_per_m2": 0.52, "shortest_distance_across_A": 2.28, "interface_dipole_eV": 1.05, "alignment": "staggered (type II), with the lower conduction edge in ZrO₂ and the higher valence edge in NaRhO₂"}, "standard_errors": {}, "definitions": {"valence_offset_eV": "The film's valence edge less the substrate's.", "conduction_offset_eV": "The film's conduction edge less the substrate's.", "work_of_separation_J_per_m2": "The energy to part the interface into two relaxed slabs, with the film still strained.", "shortest_distance_across_A": "The shortest distance between an atom of the substrate and one of the film.", "interface_dipole_eV": "How far joining raises the film's levels against the substrate's, from where a common vacuum level puts them."}, "search": ["the learned potential PET-MAD, with D3's dispersion, relaxed 32 placings, and has a work of separation of 1.06 J/m² for this one", "NaRhO₂(0001) is made neutral by a partly filled outer plane, and ends, before relaxing and in 2 cells of its face, in Na, O₂ at 1.5 Å, Rh₂ at 2.5 Å", "ZrO₂ ends, before relaxing and in one cell of its face, in O₂, Zr₂ at 0.9 Å, O₂ at 1.6 Å, O₂ at 3.1 Å"], "other_endings": [], "bonding": "shortest distance across 2.28 Å (O–Na, the film's atom first); contacts within 1.17 times their covalent radii and 0.7 Å of both atoms' shortest: O–Na 6.0 per nm² at 2.28–2.46 Å", "structure": {"cell_A": [[-6.222, 0.0, 0.0], [0.0, -10.776, 0.0], [0.0, 0.0, 56.0]], "symbols": "Na O O Rh Rh O O Na Na O O Rh Rh O O Na Na O O Rh Rh O O Na Na O O Rh Rh O O Na Na O O Rh Rh O O Na Na O O Rh Rh O O Na Na O O Rh Rh O O Na Na O O Rh Rh O O Na Na O O Rh Rh O O Na Na O O Rh Rh O O Na Na O O Rh Rh O O Na Na O O Rh Rh O O Na Na O O Rh Rh O O Na Na O O Rh Rh O O Na Na O O Rh Rh O O Na Na O O Rh Rh O O Na O O Zr Zr O O O O Zr Zr O O O O Zr Zr O O O O Zr Zr O O O O Zr Zr O O O O Zr Zr O O O O Zr Zr O O O O Zr Zr O O O O Zr Zr O O O O Zr Zr O O O O Zr Zr O O O O Zr Zr O O O O Zr Zr O O O O Zr Zr O O O O Zr Zr O O O O Zr Zr O O O O Zr Zr O O O O Zr Zr O O O O Zr Zr O O O O Zr Zr O O O O Zr Zr O O", "substrate_atoms": 128, "positions_from_the_learned_potential_A": [[-0.02, -7.2, 7.17], [-1.55, -8.08, 8.51], [-4.68, -8.09, 8.45], [-4.66, -6.28, 9.48], [-0.01, -8.98, 9.53], [-6.21, -7.18, 10.55], [-3.13, -7.19, 10.53], [-4.66, -8.08, 12.02], [-1.55, -8.08, 12.02], [-6.22, -8.98, 13.51], [-4.67, -6.29, 13.51], [-3.11, -7.18, 14.54], [-6.22, -7.18, 14.54], [-4.67, -8.08, 15.56], [-3.11, -5.39, 15.56], [-4.67, -6.29, 17.06], [-6.22, -8.98, 17.06], [-6.22, -7.18, 18.56], [-3.11, -7.18, 18.56], [-1.56, -8.08, 19.59], [-4.67, -8.08, 19.59], [-4.67, -6.29, 20.62], [0.0, -8.98, 20.62], [-3.11, -7.19, 22.12], [-6.21, -7.19, 22.11], [-4.67, -8.09, 23.57], [-1.53, -8.08, 23.58], [-6.22, -8.99, 24.65], [-4.66, -6.28, 24.6], [-3.11, -7.19, 25.58], [-6.2, -7.18, 25.65], [-4.58, -8.04, 27.0], [-1.58, -4.51, 7.17], [-3.1, -5.38, 8.51], [-0.01, -5.4, 8.45], [-6.21, -3.59, 9.48], [-1.56, -6.29, 9.53], [-1.54, -4.48, 10.55], [-4.68, -4.5, 10.53], [-6.22, -5.39, 12.02], [-3.11, -5.39, 12.02], [-1.56, -6.29, 13.51], [-6.22, -3.59, 13.51], [-4.67, -4.49, 14.54], [-1.56, -4.49, 14.54], [-0.0, -5.39, 15.56], [-4.67, -2.69, 15.56], [-6.22, -3.59, 17.06], [-1.56, -6.29, 17.06], [-1.56, -4.49, 18.56], [-4.67, -4.49, 18.56], [-3.11, -5.39, 19.59], [-6.22, -5.39, 19.59], [-0.0, -3.59, 20.62], [-1.56, -6.29, 20.62], [-4.66, -4.49, 22.12], [-1.55, -4.49, 22.11], [-0.01, -5.4, 23.56], [-3.1, -5.38, 23.58], [-1.56, -6.29, 24.63], [-6.22, -3.59, 24.59], [-4.7, -4.51, 25.6], [-1.55, -4.48, 25.62], [-0.11, -5.41, 27.0], [-4.69, -9.9, 7.17], [-6.21, -10.77, 8.51], [-3.12, -0.01, 8.45], [-3.1, -8.97, 9.48], [-4.67, -0.9, 9.53], [-4.65, -9.87, 10.55], [-1.57, -9.89, 10.53], [-3.11, -0.0, 12.02], [-6.22, -10.78, 12.02], [-4.67, -0.9, 13.51], [-3.11, -8.98, 13.51], [-1.56, -9.88, 14.54], [-4.67, -9.88, 14.54], [-3.11, -0.0, 15.56], [-1.56, -8.08, 15.56], [-3.11, -8.98, 17.06], [-4.67, -0.9, 17.06], [-4.67, -9.88, 18.56], [-1.56, -9.88, 18.56], [-6.22, -0.0, 19.59], [-3.11, -0.0, 19.59], [-3.11, -8.98, 20.62], [-4.67, -0.9, 20.62], [-1.55, -9.88, 22.12], [-4.66, -9.88, 22.11], [-3.12, -0.01, 23.57], [-6.2, -10.77, 23.59], [-4.67, -0.9, 24.65], [-3.09, -8.98, 24.6], [-1.57, -9.89, 25.59], [-4.63, -9.87, 25.66], [-3.01, -0.03, 27.08], [-3.14, -1.81, 7.17], [-4.66, -2.69, 8.51], [-1.57, -2.7, 8.45], [-1.55, -0.89, 9.48], [-3.12, -3.59, 9.53], [-3.1, -1.79, 10.55], [-0.02, -1.8, 10.53], [-1.55, -2.7, 12.02], [-4.66, -2.69, 12.02], [-3.11, -3.59, 13.51], [-1.56, -0.9, 13.51], [-6.22, -1.8, 14.54], [-3.11, -1.8, 14.54], [-1.56, -2.69, 15.56], [-0.0, -0.0, 15.56], [-1.56, -0.9, 17.06], [-3.11, -3.59, 17.06], [-3.11, -1.8, 18.56], [-6.22, -1.8, 18.56], [-4.67, -2.69, 19.59], [-1.56, -2.69, 19.59], [-1.56, -0.9, 20.62], [-3.11, -3.59, 20.62], [-0.0, -1.8, 22.12], [-3.11, -1.8, 22.11], [-1.58, -2.71, 23.56], [-4.66, -2.68, 23.58], [-3.13, -3.6, 24.64], [-1.55, -0.9, 24.59], [-0.02, -1.81, 25.59], [-3.1, -1.79, 25.64], [-1.56, -2.67, 26.98], [-1.67, -0.13, 48.83], [-5.07, -9.1, 48.62], [-2.86, -9.09, 47.89], [-6.03, -0.12, 47.97], [-3.7, -0.12, 47.28], [-0.98, -9.1, 47.05], [-5.83, -0.12, 45.88], [-3.11, -9.1, 45.63], [-0.86, -9.1, 44.99], [-3.97, -0.12, 45.0], [-1.7, -0.12, 44.38], [-5.21, -9.1, 44.1], [-3.81, -0.12, 42.91], [-1.12, -9.1, 42.61], [-5.09, -9.1, 42.03], [-1.95, -0.12, 41.98], [-5.91, -0.12, 41.41], [-3.23, -9.09, 41.1], [-1.79, -0.12, 39.9], [-5.33, -9.1, 39.6], [-3.08, -9.1, 39.03], [-6.16, -0.12, 38.97], [-3.9, -0.12, 38.4], [-1.21, -9.09, 38.1], [-6.0, -0.12, 36.9], [-3.32, -9.1, 36.6], [-1.06, -9.1, 36.03], [-4.14, -0.12, 35.97], [-1.89, -0.12, 35.4], [-5.42, -9.09, 35.1], [-4.05, -0.11, 33.87], [-1.27, -9.12, 33.59], [-5.28, -9.16, 33.04], [-2.16, -0.14, 33.06], [-6.13, -0.16, 32.3], [-3.38, -9.02, 32.17], [-2.09, -0.09, 30.98], [-5.42, -9.15, 30.69], [-3.22, -9.09, 30.11], [-0.26, -0.15, 30.05], [-4.09, -0.04, 29.23], [-1.29, -9.08, 29.2], [-1.67, -3.72, 48.83], [-5.07, -1.91, 48.62], [-2.86, -1.91, 47.89], [-6.03, -3.71, 47.97], [-3.7, -3.71, 47.28], [-0.98, -1.92, 47.05], [-5.83, -3.71, 45.88], [-3.11, -1.91, 45.63], [-0.86, -1.92, 44.99], [-3.97, -3.71, 45.0], [-1.7, -3.71, 44.38], [-5.21, -1.92, 44.1], [-3.81, -3.71, 42.91], [-1.12, -1.91, 42.61], [-5.09, -1.92, 42.03], [-1.95, -3.71, 41.98], [-5.91, -3.71, 41.41], [-3.23, -1.91, 41.1], [-1.79, -3.71, 39.9], [-5.33, -1.91, 39.6], [-3.08, -1.92, 39.03], [-6.16, -3.71, 38.97], [-3.9, -3.71, 38.4], [-1.21, -1.91, 38.1], [-6.0, -3.71, 36.9], [-3.32, -1.91, 36.6], [-1.06, -1.92, 36.03], [-4.14, -3.71, 35.97], [-1.89, -3.71, 35.4], [-5.42, -1.91, 35.1], [-4.04, -3.72, 33.87], [-1.29, -1.93, 33.57], [-5.29, -1.93, 33.06], [-2.17, -3.73, 32.99], [-6.08, -3.72, 32.3], [-3.45, -1.91, 32.11], [-2.0, -3.6, 30.87], [-5.52, -1.92, 30.47], [-3.29, -1.86, 30.04], [-0.04, -3.86, 30.19], [-4.14, -3.78, 29.32], [-1.53, -1.56, 28.98], [-1.67, -7.31, 48.83], [-5.07, -5.51, 48.62], [-2.86, -5.5, 47.89], [-6.03, -7.31, 47.97], [-3.7, -7.3, 47.28], [-0.98, -5.51, 47.05], [-5.83, -7.31, 45.88], [-3.11, -5.51, 45.63], [-0.86, -5.51, 44.99], [-3.97, -7.3, 45.0], [-1.7, -7.3, 44.38], [-5.21, -5.51, 44.1], [-3.81, -7.3, 42.91], [-1.12, -5.5, 42.61], [-5.09, -5.51, 42.03], [-1.95, -7.3, 41.98], [-5.91, -7.31, 41.41], [-3.23, -5.5, 41.1], [-1.79, -7.3, 39.9], [-5.33, -5.5, 39.6], [-3.08, -5.51, 39.03], [-6.16, -7.3, 38.97], [-3.9, -7.31, 38.4], [-1.21, -5.5, 38.1], [-6.0, -7.3, 36.9], [-3.32, -5.5, 36.6], [-1.06, -5.51, 36.03], [-4.14, -7.3, 35.97], [-1.89, -7.31, 35.4], [-5.42, -5.5, 35.1], [-4.03, -7.24, 33.87], [-1.25, -5.51, 33.56], [-5.24, -5.54, 33.06], [-2.14, -7.31, 33.04], [-6.13, -7.35, 32.34], [-3.34, -5.43, 32.1], [-2.04, -7.24, 30.9], [-5.4, -5.6, 30.72], [-3.16, -5.48, 30.04], [-0.1, -7.42, 30.19], [-4.16, -7.33, 29.24], [-1.21, -5.36, 29.11]], "relaxed_positions_A": [[-0.02, -7.2, 7.17], [-1.55, -8.08, 8.51], [-4.68, -8.09, 8.45], [-4.66, -6.28, 9.48], [-0.01, -8.98, 9.53], [-6.21, -7.18, 10.55], [-3.13, -7.19, 10.53], [-4.66, -8.08, 12.02], [-1.55, -8.08, 12.02], [-6.22, -8.98, 13.51], [-4.67, -6.29, 13.51], [-3.11, -7.18, 14.54], [-6.22, -7.18, 14.54], [-4.67, -8.08, 15.56], [-3.11, -5.39, 15.56], [-4.67, -6.29, 17.06], [-6.22, -8.98, 17.06], [-6.22, -7.18, 18.56], [-3.11, -7.18, 18.56], [-1.56, -8.08, 19.59], [-4.67, -8.08, 19.59], [-4.67, -6.29, 20.62], [0.0, -8.98, 20.62], [-3.11, -7.19, 22.13], [-6.22, -7.19, 22.13], [-4.67, -8.09, 23.64], [-1.54, -8.08, 23.64], [-6.22, -8.99, 24.68], [-4.66, -6.28, 24.65], [-3.1, -7.18, 25.63], [-6.21, -7.18, 25.68], [-4.59, -8.04, 26.98], [-1.58, -4.51, 7.17], [-3.1, -5.38, 8.51], [-0.01, -5.4, 8.45], [-6.21, -3.59, 9.48], [-1.56, -6.29, 9.53], [-1.54, -4.48, 10.55], [-4.68, -4.5, 10.53], [-6.22, -5.39, 12.02], [-3.11, -5.39, 12.02], [-1.56, -6.29, 13.51], [-6.22, -3.59, 13.51], [-4.67, -4.49, 14.54], [-1.56, -4.49, 14.54], [0.0, -5.39, 15.56], [-4.67, -2.69, 15.56], [-6.22, -3.59, 17.06], [-1.56, -6.29, 17.06], [-1.56, -4.49, 18.56], [-4.67, -4.49, 18.56], [-3.11, -5.39, 19.59], [-6.22, -5.39, 19.59], [0.0, -3.59, 20.62], [-1.56, -6.29, 20.62], [-4.67, -4.49, 22.12], [-1.55, -4.49, 22.12], [-0.0, -5.39, 23.63], [-3.1, -5.39, 23.63], [-1.56, -6.29, 24.66], [-6.22, -3.59, 24.64], [-4.69, -4.5, 25.65], [-1.56, -4.48, 25.65], [-0.1, -5.41, 26.99], [-4.69, -9.9, 7.17], [-6.21, -10.77, 8.51], [-3.12, -0.01, 8.45], [-3.1, -8.97, 9.48], [-4.67, -0.9, 9.53], [-4.65, -9.87, 10.55], [-1.57, -9.89, 10.53], [-3.11, -0.0, 12.02], [-6.22, -10.78, 12.02], [-4.67, -0.9, 13.51], [-3.11, -8.98, 13.51], [-1.56, -9.88, 14.54], [-4.67, -9.88, 14.54], [-3.11, 0.0, 15.56], [-1.56, -8.08, 15.56], [-3.11, -8.98, 17.06], [-4.67, -0.9, 17.06], [-4.67, -9.88, 18.56], [-1.56, -9.88, 18.56], [-6.22, 0.0, 19.59], [-3.11, 0.0, 19.59], [-3.11, -8.98, 20.62], [-4.67, -0.9, 20.62], [-1.55, -9.88, 22.13], [-4.66, -9.88, 22.13], [-3.12, -0.0, 23.63], [-6.21, -10.77, 23.64], [-4.67, -0.9, 24.67], [-3.1, -8.98, 24.65], [-1.55, -9.89, 25.64], [-4.65, -9.87, 25.69], [-3.04, -0.03, 27.04], [-3.14, -1.81, 7.17], [-4.66, -2.69, 8.51], [-1.57, -2.7, 8.45], [-1.55, -0.89, 9.48], [-3.12, -3.59, 9.53], [-3.1, -1.79, 10.55], [-0.02, -1.8, 10.53], [-1.55, -2.7, 12.02], [-4.66, -2.69, 12.02], [-3.11, -3.59, 13.51], [-1.56, -0.9, 13.51], [-6.22, -1.8, 14.54], [-3.11, -1.8, 14.54], [-1.56, -2.69, 15.56], [0.0, 0.0, 15.56], [-1.56, -0.9, 17.06], [-3.11, -3.59, 17.06], [-3.11, -1.8, 18.56], [-6.22, -1.8, 18.56], [-4.67, -2.69, 19.59], [-1.56, -2.69, 19.59], [-1.56, -0.9, 20.62], [-3.11, -3.59, 20.62], [-0.0, -1.8, 22.13], [-3.11, -1.79, 22.13], [-1.57, -2.7, 23.62], [-4.66, -2.68, 23.63], [-3.13, -3.6, 24.67], [-1.55, -0.89, 24.65], [0.0, -1.8, 25.64], [-3.11, -1.79, 25.67], [-1.55, -2.67, 26.96], [-1.67, -0.13, 48.82], [-5.07, -9.1, 48.6], [-2.86, -9.09, 47.87], [-6.03, -0.12, 47.96], [-3.7, -0.12, 47.26], [-0.98, -9.1, 47.03], [-5.83, -0.12, 45.87], [-3.1, -9.1, 45.61], [-0.85, -9.1, 44.97], [-3.97, -0.12, 44.98], [-1.7, -0.12, 44.37], [-5.21, -9.1, 44.09], [-3.8, -0.12, 42.89], [-1.12, -9.1, 42.59], [-5.09, -9.1, 42.02], [-1.95, -0.12, 41.96], [-5.91, -0.12, 41.39], [-3.23, -9.09, 41.09], [-1.79, -0.12, 39.89], [-5.33, -9.1, 39.59], [-3.07, -9.1, 39.02], [-6.16, -0.12, 38.96], [-3.9, -0.12, 38.39], [-1.21, -9.09, 38.09], [-6.0, -0.12, 36.89], [-3.32, -9.1, 36.59], [-1.06, -9.1, 36.01], [-4.14, -0.12, 35.95], [-1.89, -0.12, 35.39], [-5.42, -9.09, 35.08], [-4.03, -0.12, 33.87], [-1.3, -9.1, 33.61], [-5.27, -9.15, 33.01], [-2.14, -0.12, 33.01], [-6.15, -0.14, 32.35], [-3.38, -9.06, 32.14], [-2.07, -0.11, 30.95], [-5.45, -9.15, 30.68], [-3.22, -9.09, 30.08], [-0.25, -0.15, 29.96], [-4.11, -0.06, 29.26], [-1.32, -9.09, 29.19], [-1.67, -3.72, 48.82], [-5.07, -1.91, 48.6], [-2.86, -1.91, 47.87], [-6.03, -3.71, 47.96], [-3.7, -3.71, 47.26], [-0.98, -1.92, 47.03], [-5.83, -3.71, 45.87], [-3.1, -1.91, 45.61], [-0.85, -1.91, 44.97], [-3.97, -3.71, 44.98], [-1.7, -3.71, 44.37], [-5.21, -1.92, 44.09], [-3.8, -3.71, 42.89], [-1.12, -1.91, 42.59], [-5.09, -1.92, 42.02], [-1.95, -3.71, 41.96], [-5.91, -3.71, 41.39], [-3.23, -1.91, 41.09], [-1.79, -3.71, 39.89], [-5.33, -1.91, 39.59], [-3.07, -1.92, 39.02], [-6.16, -3.71, 38.96], [-3.9, -3.71, 38.39], [-1.21, -1.91, 38.09], [-6.0, -3.71, 36.89], [-3.32, -1.91, 36.59], [-1.06, -1.92, 36.01], [-4.14, -3.71, 35.95], [-1.89, -3.71, 35.39], [-5.42, -1.91, 35.08], [-4.02, -3.72, 33.88], [-1.3, -1.93, 33.59], [-5.29, -1.91, 33.01], [-2.16, -3.72, 32.95], [-6.09, -3.73, 32.32], [-3.44, -1.91, 32.1], [-1.99, -3.61, 30.86], [-5.55, -1.91, 30.55], [-3.27, -1.87, 30.02], [-0.04, -3.85, 30.16], [-4.15, -3.76, 29.37], [-1.52, -1.6, 28.98], [-1.67, -7.31, 48.82], [-5.07, -5.51, 48.6], [-2.86, -5.5, 47.87], [-6.03, -7.31, 47.96], [-3.7, -7.3, 47.26], [-0.98, -5.51, 47.03], [-5.83, -7.31, 45.87], [-3.1, -5.51, 45.61], [-0.85, -5.51, 44.97], [-3.97, -7.3, 44.98], [-1.7, -7.3, 44.37], [-5.21, -5.51, 44.09], [-3.8, -7.3, 42.89], [-1.12, -5.5, 42.59], [-5.09, -5.51, 42.02], [-1.95, -7.3, 41.96], [-5.91, -7.31, 41.39], [-3.23, -5.5, 41.09], [-1.79, -7.3, 39.89], [-5.33, -5.5, 39.59], [-3.07, -5.51, 39.02], [-6.16, -7.3, 38.96], [-3.9, -7.31, 38.39], [-1.21, -5.5, 38.09], [-6.0, -7.3, 36.89], [-3.32, -5.5, 36.59], [-1.06, -5.51, 36.01], [-4.14, -7.3, 35.95], [-1.89, -7.31, 35.39], [-5.42, -5.5, 35.08], [-4.01, -7.25, 33.87], [-1.27, -5.5, 33.58], [-5.23, -5.54, 33.01], [-2.13, -7.29, 33.0], [-6.13, -7.35, 32.36], [-3.34, -5.45, 32.07], [-2.03, -7.26, 30.9], [-5.44, -5.6, 30.72], [-3.15, -5.5, 29.99], [-0.12, -7.42, 30.13], [-4.14, -7.33, 29.27], [-1.23, -5.39, 29.12]], "largest_force_eV_per_A": 0.049}, "notes_on_the_results": {"warnings": ["Alone, the slab of NaRhO₂ has states deep in its gap, as a face that isn't fully reconstructed does. Its bare levels, the dipole and the work may therefore be far from a real surface's, and so may the line-up where the crystals hardly bond."]}, "run_times": ["structure search with the learned potential PET-MAD and D3 (254 atoms): 841 s on 16 vCPUs (AMD EPYC).", "r²SCAN+rVV10 potentials and edges of a bulk crystal in our DFT code, 2 runs (4 to 6 atoms): 4 s each on 16 vCPUs (AMD EPYC).", "HSE06 band edges of a bulk crystal in our DFT code, 2 runs (4 to 6 atoms): 6 to 7 s each on 16 vCPUs (AMD EPYC).", "r²SCAN+rVV10 relaxation of a slab in our DFT code, 3 runs (128 to 254 atoms): 1,198 to 35,786 s each on 16 vCPUs (Intel Xeon).", "r²SCAN+rVV10 single point of a slab in our DFT code, 2 runs (128 to 254 atoms): 167 to 9,891 s each on 16 vCPUs (AMD EPYC, Intel Xeon).", "r²SCAN+rVV10 relaxation of a slab in our DFT code (126 atoms): 119 s on 16 vCPUs (Intel Xeon).", "r²SCAN+rVV10 single point of a slab in our DFT code (126 atoms): 45 s on 16 vCPUs (AMD EPYC)."]}